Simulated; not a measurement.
{"series": "Paramagnetic pairs with an interstitial H in Hf₀.₅Zr₀.₅O₂ in hafnia's polar orthorhombic form, with Hf and Zr in alternate (001) planes, at the charge 0", "what_changes": "its partner (a small v is a vacancy)", "about": "These values are gathered from the members' own records, and the series may have further members that aren't given here. A pair of members is compared in the methods that have both. The methods disagree on it if two put it in opposite orders, each by more than any stated margin, and it's otherwise too close to tell if one is within that margin. Signs are counted likewise. A percentage is null where the mean size is within the margin. Agreement between methods doesn't show that they're right.", "quantities": [{"quantity": "the principal hyperfine coupling of ¹⁷⁷Hf, for the shell and along the axis where it's largest in HSE06, in MHz", "methods_and_checks": ["These are calculated by DFT in VASP, in HSE06, a dielectric-dependent PBE0, r²SCAN and PBEsol, all at HSE06's static structure, with no spin–orbit coupling. Even in the hybrids, a small isotropic part can be off by tens of per cent or more for that reason, as each record's tests on radicals show. Each cell has one k-point. For the same spin density a coupling goes as 1/S. Against measured couplings, HSE06's median error in size was 7% for nuclei other than transition-metal guests' own, which passed our check, and 39% for those, which missed it: d³ and d⁵ ions were too small, and the d⁷ and d⁸ ions of Co, Ni and Cu too large."], "members": [{"member": "C_O, S = 1/2", "note": "on site 2 of O's 4 kinds (2 Hf and 1 Zr at a mean 2.11 Å in the crystal); a small coupling of Zr is rough; never the lowest charge", "HSE06": 132.0, "DD-PBE0": 130.0, "r²SCAN": 126.0, "PBEsol": 114.0}, {"member": "Mg_Hf, S = 1/2", "note": "a small coupling of Zr is rough; never the lowest charge", "HSE06": -16.2, "DD-PBE0": -15.7, "r²SCAN": -16.1, "PBEsol": -13.2}, {"member": "O_i, S = 1/2", "note": "a small coupling of Zr is rough; never the lowest charge", "HSE06": -24.3, "DD-PBE0": -23.1, "r²SCAN": -23.0, "PBEsol": -19.3}, {"member": "Si_Hf, S = 1/2", "note": "a small coupling of Zr is rough; never the lowest charge", "HSE06": 5.99, "DD-PBE0": 6.14, "r²SCAN": 5.95, "PBEsol": 6.37}, {"member": "Sr_Hf, S = 1/2", "note": "a small coupling of Zr is rough; never the lowest charge", "HSE06": -27.4, "DD-PBE0": -26.0, "r²SCAN": -24.4, "PBEsol": -19.9}, {"member": "Ti_Hf, S = 1/2", "note": "a small coupling of Zr is rough; the PAW file's error in its metal's a is large", "HSE06": 1.54, "DD-PBE0": 1.6, "r²SCAN": 1.74, "PBEsol": 2.16}, {"member": "W_Hf, S = 1/2", "note": "a small coupling of Zr is rough; the PAW file's error in its metal's a is large", "HSE06": 7.45, "DD-PBE0": 7.76, "r²SCAN": 7.63, "PBEsol": 9.58}], "agreement": {"margin": 1.0, "all methods": {"on_each_member's_sign": {"agree": 7, "disagree": 0}, "on_each_pair's_order": {"agree": 20, "disagree": 0, "too_close_to_tell": 1}}, "DD-PBE0 against HSE06": {"on_each_member's_sign": {"agree": 7, "disagree": 0}, "on_each_pair's_order": {"agree": 21, "disagree": 0}, "mean_difference": 0.231, "mean_absolute_difference_as_percent_of_the_mean_size": 2.6, "mean_absolute_difference_in_changes_between_members_as_percent_of_their_mean_size": 2.3}, "r²SCAN against HSE06": {"on_each_member's_sign": {"agree": 7, "disagree": 0}, "on_each_pair's_order": {"agree": 21, "disagree": 0}, "mean_difference": -0.18, "mean_absolute_difference_as_percent_of_the_mean_size": 5.0, "mean_absolute_difference_in_changes_between_members_as_percent_of_their_mean_size": 5.3}, "PBEsol against HSE06": {"on_each_member's_sign": {"agree": 7, "disagree": 0}, "on_each_pair's_order": {"agree": 20, "disagree": 0, "too_close_to_tell": 1}, "mean_difference": 0.09, "mean_absolute_difference_as_percent_of_the_mean_size": 17.0, "mean_absolute_difference_in_changes_between_members_as_percent_of_their_mean_size": 15.6}}}, {"quantity": "the principal hyperfine coupling of ¹⁷O, for the shell and along the axis where it's largest in HSE06, in MHz", "methods_and_checks": ["These are calculated by DFT in VASP, in HSE06, a dielectric-dependent PBE0, r²SCAN and PBEsol, all at HSE06's static structure, with no spin–orbit coupling. Even in the hybrids, a small isotropic part can be off by tens of per cent or more for that reason, as each record's tests on radicals show. Each cell has one k-point. For the same spin density a coupling goes as 1/S. Against measured couplings, HSE06's median error in size was 7% for nuclei other than transition-metal guests' own, which passed our check, and 39% for those, which missed it: d³ and d⁵ ions were too small, and the d⁷ and d⁸ ions of Co, Ni and Cu too large."], "members": [{"member": "C_O, S = 1/2", "note": "on site 2 of O's 4 kinds (2 Hf and 1 Zr at a mean 2.11 Å in the crystal); a small coupling of Zr is rough; never the lowest charge", "HSE06": -38.1, "DD-PBE0": -37.9, "r²SCAN": -41.9, "PBEsol": -38.6}, {"member": "Mg_Hf, S = 1/2", "note": "a small coupling of Zr is rough; never the lowest charge", "HSE06": -298.0, "DD-PBE0": -289.0, "r²SCAN": -324.0, "PBEsol": -207.0}, {"member": "O_i, S = 1/2", "note": "a small coupling of Zr is rough; never the lowest charge", "HSE06": -237.0, "DD-PBE0": -230.0, "r²SCAN": -259.0, "PBEsol": -192.0}, {"member": "Si_Hf, S = 1/2", "note": "a small coupling of Zr is rough; never the lowest charge", "HSE06": -95.7, "DD-PBE0": -94.4, "r²SCAN": -98.5, "PBEsol": -87.9}, {"member": "Sr_Hf, S = 1/2", "note": "a small coupling of Zr is rough; never the lowest charge", "HSE06": -250.0, "DD-PBE0": -242.0, "r²SCAN": -269.0, "PBEsol": -194.0}, {"member": "Ti_Hf, S = 1/2", "note": "a small coupling of Zr is rough; the PAW file's error in its metal's a is large", "HSE06": 5.14, "DD-PBE0": 5.07, "r²SCAN": 3.48, "PBEsol": 5.87}, {"member": "W_Hf, S = 1/2", "note": "a small coupling of Zr is rough; the PAW file's error in its metal's a is large", "HSE06": 10.9, "DD-PBE0": 10.7, "r²SCAN": 5.8, "PBEsol": 10.6}], "agreement": {"margin": 1.0, "all methods": {"on_each_member's_sign": {"agree": 7, "disagree": 0}, "on_each_pair's_order": {"agree": 21, "disagree": 0}}, "DD-PBE0 against HSE06": {"on_each_member's_sign": {"agree": 7, "disagree": 0}, "on_each_pair's_order": {"agree": 21, "disagree": 0}, "mean_difference": 3.6, "mean_absolute_difference_as_percent_of_the_mean_size": 2.8, "mean_absolute_difference_in_changes_between_members_as_percent_of_their_mean_size": 3.1}, "r²SCAN against HSE06": {"on_each_member's_sign": {"agree": 7, "disagree": 0}, "on_each_pair's_order": {"agree": 21, "disagree": 0}, "mean_difference": -11.5, "mean_absolute_difference_as_percent_of_the_mean_size": 8.6, "mean_absolute_difference_in_changes_between_members_as_percent_of_their_mean_size": 7.7}, "PBEsol against HSE06": {"on_each_member's_sign": {"agree": 7, "disagree": 0}, "on_each_pair's_order": {"agree": 21, "disagree": 0}, "mean_difference": 28.5, "mean_absolute_difference_as_percent_of_the_mean_size": 21.5, "mean_absolute_difference_in_changes_between_members_as_percent_of_their_mean_size": 26.4}}}, {"quantity": "the principal hyperfine coupling of ⁹¹Zr, for the shell and along the axis where it's largest in HSE06, in MHz", "methods_and_checks": ["These are calculated by DFT in VASP, in HSE06, a dielectric-dependent PBE0, r²SCAN and PBEsol, all at HSE06's static structure, with no spin–orbit coupling. Even in the hybrids, a small isotropic part can be off by tens of per cent or more for that reason, as each record's tests on radicals show. Each cell has one k-point. For the same spin density a coupling goes as 1/S. Against measured couplings, HSE06's median error in size was 7% for nuclei other than transition-metal guests' own, which passed our check, and 39% for those, which missed it: d³ and d⁵ ions were too small, and the d⁷ and d⁸ ions of Co, Ni and Cu too large."], "members": [{"member": "C_O, S = 1/2", "note": "on site 2 of O's 4 kinds (2 Hf and 1 Zr at a mean 2.11 Å in the crystal); a small coupling of Zr is rough; never the lowest charge", "HSE06": -79.3, "DD-PBE0": -79.2, "r²SCAN": -74.1, "PBEsol": -67.2}, {"member": "Mg_Hf, S = 1/2", "note": "a small coupling of Zr is rough; never the lowest charge", "HSE06": 9.19, "DD-PBE0": 8.61, "r²SCAN": 8.28, "PBEsol": 7.36}, {"member": "O_i, S = 1/2", "note": "a small coupling of Zr is rough; never the lowest charge", "HSE06": 14.7, "DD-PBE0": 13.4, "r²SCAN": 12.6, "PBEsol": 11.5}, {"member": "Si_Hf, S = 1/2", "note": "a small coupling of Zr is rough; never the lowest charge", "HSE06": -6.66, "DD-PBE0": -6.82, "r²SCAN": -6.54, "PBEsol": -8.18}, {"member": "Sr_Hf, S = 1/2", "note": "a small coupling of Zr is rough; never the lowest charge", "HSE06": -26.7, "DD-PBE0": -26.6, "r²SCAN": -25.8, "PBEsol": -23.4}, {"member": "Ti_Hf, S = 1/2", "note": "a small coupling of Zr is rough; the PAW file's error in its metal's a is large", "HSE06": -4.81, "DD-PBE0": -4.98, "r²SCAN": -4.4, "PBEsol": -5.15}, {"member": "W_Hf, S = 1/2", "note": "a small coupling of Zr is rough; the PAW file's error in its metal's a is large", "HSE06": -9.98, "DD-PBE0": -10.2, "r²SCAN": -9.14, "PBEsol": -11.3}], "agreement": {"margin": 1.0, "all methods": {"on_each_member's_sign": {"agree": 7, "disagree": 0}, "on_each_pair's_order": {"agree": 21, "disagree": 0}}, "DD-PBE0 against HSE06": {"on_each_member's_sign": {"agree": 7, "disagree": 0}, "on_each_pair's_order": {"agree": 21, "disagree": 0}, "mean_difference": -0.319, "mean_absolute_difference_as_percent_of_the_mean_size": 1.7, "mean_absolute_difference_in_changes_between_members_as_percent_of_their_mean_size": 1.6}, "r²SCAN against HSE06": {"on_each_member's_sign": {"agree": 7, "disagree": 0}, "on_each_pair's_order": {"agree": 21, "disagree": 0}, "mean_difference": 0.637, "mean_absolute_difference_as_percent_of_the_mean_size": 6.9, "mean_absolute_difference_in_changes_between_members_as_percent_of_their_mean_size": 7.3}, "PBEsol against HSE06": {"on_each_member's_sign": {"agree": 7, "disagree": 0}, "on_each_pair's_order": {"agree": 21, "disagree": 0}, "mean_difference": 1.03, "mean_absolute_difference_as_percent_of_the_mean_size": 15.6, "mean_absolute_difference_in_changes_between_members_as_percent_of_their_mean_size": 16.0}}}]}